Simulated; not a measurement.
{"series": "Paramagnetic interstitials in zinc-blende InP, at the charge 0", "what_changes": "what is there (a small v is a vacancy)", "about": "These values are gathered from the members' own records, and the series may have further members that aren't given here. A pair of members is compared in the methods that have both. The methods disagree on it if two put it in opposite orders, each by more than any stated margin, and it's otherwise too close to tell if one is within that margin. Signs are counted likewise. A percentage is null where the mean size is within the margin. Agreement between methods doesn't show that they're right.", "quantities": [{"quantity": "the principal hyperfine coupling of ¹¹⁵In, for the shell and along the axis where it's largest in HSE06, in MHz", "methods_and_checks": ["These are calculated by DFT in VASP, in HSE06, a dielectric-dependent PBE0, r²SCAN and PBEsol, all at HSE06's static structure, with no spin–orbit coupling. Even in the hybrids, a small isotropic part can be off by tens of per cent or more for that reason, as each record's tests on radicals show. Each cell has one k-point. For the same spin density a coupling goes as 1/S. Against measured couplings, HSE06's median error in size was 7% for nuclei other than transition-metal guests' own, which passed our check, and 39% for those, which missed it: d³ and d⁵ ions were too small, and the d⁷ and d⁸ ions of Co, Ni and Cu too large."], "members": [{"member": "H_i, S = 1/2", "note": "never the lowest charge", "HSE06": 3810.0, "DD-PBE0": 3597.0, "r²SCAN": 3737.0, "PBEsol": 3298.0}, {"member": "P_i, S = 1/2", "HSE06": -100.0, "DD-PBE0": -90.2, "r²SCAN": -94.6, "PBEsol": -83.4}], "agreement": {"margin": 1.0, "all methods": {"on_each_member's_sign": {"agree": 2, "disagree": 0}, "on_each_pair's_order": {"agree": 1, "disagree": 0}}, "DD-PBE0 against HSE06": {"on_each_member's_sign": {"agree": 2, "disagree": 0}, "on_each_pair's_order": {"agree": 1, "disagree": 0}, "mean_difference": -102.0, "mean_absolute_difference_as_percent_of_the_mean_size": 5.7, "mean_absolute_difference_in_changes_between_members_as_percent_of_their_mean_size": 5.7}, "r²SCAN against HSE06": {"on_each_member's_sign": {"agree": 2, "disagree": 0}, "on_each_pair's_order": {"agree": 1, "disagree": 0}, "mean_difference": -33.8, "mean_absolute_difference_as_percent_of_the_mean_size": 2.0, "mean_absolute_difference_in_changes_between_members_as_percent_of_their_mean_size": 2.0}, "PBEsol against HSE06": {"on_each_member's_sign": {"agree": 2, "disagree": 0}, "on_each_pair's_order": {"agree": 1, "disagree": 0}, "mean_difference": -248.0, "mean_absolute_difference_as_percent_of_the_mean_size": 13.5, "mean_absolute_difference_in_changes_between_members_as_percent_of_their_mean_size": 13.5}}}, {"quantity": "the principal hyperfine coupling of ³¹P, for the shell and along the axis where it's largest in HSE06, in MHz", "methods_and_checks": ["These are calculated by DFT in VASP, in HSE06, a dielectric-dependent PBE0, r²SCAN and PBEsol, all at HSE06's static structure, with no spin–orbit coupling. Even in the hybrids, a small isotropic part can be off by tens of per cent or more for that reason, as each record's tests on radicals show. Each cell has one k-point. For the same spin density a coupling goes as 1/S. Against measured couplings, HSE06's median error in size was 7% for nuclei other than transition-metal guests' own, which passed our check, and 39% for those, which missed it: d³ and d⁵ ions were too small, and the d⁷ and d⁸ ions of Co, Ni and Cu too large."], "members": [{"member": "H_i, S = 1/2", "note": "never the lowest charge", "HSE06": 301.0, "DD-PBE0": 288.0, "r²SCAN": 307.0, "PBEsol": 275.0}, {"member": "P_i, S = 1/2", "HSE06": 425.0, "DD-PBE0": 385.0, "r²SCAN": 480.0, "PBEsol": 387.0}], "agreement": {"margin": 1.0, "all methods": {"on_each_member's_sign": {"agree": 2, "disagree": 0}, "on_each_pair's_order": {"agree": 1, "disagree": 0}}, "DD-PBE0 against HSE06": {"on_each_member's_sign": {"agree": 2, "disagree": 0}, "on_each_pair's_order": {"agree": 1, "disagree": 0}, "mean_difference": -26.5, "mean_absolute_difference_as_percent_of_the_mean_size": 7.3, "mean_absolute_difference_in_changes_between_members_as_percent_of_their_mean_size": 21.8}, "r²SCAN against HSE06": {"on_each_member's_sign": {"agree": 2, "disagree": 0}, "on_each_pair's_order": {"agree": 1, "disagree": 0}, "mean_difference": 30.5, "mean_absolute_difference_as_percent_of_the_mean_size": 8.4, "mean_absolute_difference_in_changes_between_members_as_percent_of_their_mean_size": 39.5}, "PBEsol against HSE06": {"on_each_member's_sign": {"agree": 2, "disagree": 0}, "on_each_pair's_order": {"agree": 1, "disagree": 0}, "mean_difference": -32.0, "mean_absolute_difference_as_percent_of_the_mean_size": 8.8, "mean_absolute_difference_in_changes_between_members_as_percent_of_their_mean_size": 9.7}}}]}